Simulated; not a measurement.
{"material": "Pbcn V₂C(010) on F-43m BP(110)", "family": "metals on semiconductors and insulators", "design": {"substrate": "BP", "film": "V2C", "fit": 1}, "method": "One abrupt interface between two stoichiometric slabs in vacuum, at 0 K, with the film strained to the substrate. Indices are on the axes of each space group's standard setting. Each crystal was relaxed beforehand in r²SCAN+rVV10 in VASP. The learned potential PET-MAD ranked its faces and endings, and with D3 chose the arrangement, and but for magnetic metals and some other magnets set the film's thinning and inner displacements and each slab's far face, which DFT holds as they are. r²SCAN+rVV10 in our DFT code (PAW, 480 eV, dipole correction) relaxed up to 6 Å on each side of the interface, and the same atoms of each slab alone, for up to three pairs of endings. The values are those of the pair with the highest work of separation less the cost of its two cuts, which is the potential's less what the bare slabs gain in DFT. Band edges are those of the unstrained bulk crystals in HSE06, plus any spin–orbit shift from r²SCAN in VASP, lined up by the atoms' potentials in each slab's middle, and followed to the interface along any field there.", "check_against_measurements": {"summary": "The barriers were compared with published measurements on 249 pairs, whatever face was measured and with a pair's two barriers related by its measured gap, and were 0.45 eV off for electrons and 0.53 for holes (root mean square), with the largest misses on wide gaps. Their differences between two substrates under one metal beat predicting none, though for electrons only narrowly without the gaps of over 5 eV, but those between two metals on one substrate didn't: they were 0.44 eV off against 0.38, though 70% of those measured at 0.2 eV or more had the right sign. The works were compared with those of 62 pairs, mostly from liquid drops on ceramics or glass and then raised by 28% (the median by which the solid metals' calculated surface energies exceed their liquids' measured surface tensions), and were 0.76 J/m² too high on average, most of all on nitrides, SiC and diamond, and their differences were worse than predicting none (1.04 against 0.54 J/m²). The dipole is unchecked. Where two metals' barriers were calculated to differ by 0.65 eV or more, the measured difference was typically a third of that, so a ranking of metals is the calculation's, and may not hold in real contacts. The 25 electron barriers that were calculated at 0.6 eV or less, with 1.5 eV or more for holes, were 0.5 eV too low on average. About a fifth of the library was added after this comparison: most of its magnets, ordered alloys and semimetals, every crystal of over 24 atoms, and those with Pr, Nd or a noble gas. Eleven electron barriers with those metals, seven of them Cr's, were then 0.77 eV off, or 0.43 without Cr on BN, which was 2.2 eV too low. Three more were stopped unfinished.", "properties": {"electron barrier": {"bar": "missed, with an error in a change of substrate of 0.63 eV, against a bar of 0.40 and 1.31 for predicting no change", "least_change_taken_as_resolved": "0.65 eV"}, "hole barrier": {"bar": "missed, with an error in a change of substrate of 0.80 eV, against a bar of 0.40 and 1.71 for predicting no change", "least_change_taken_as_resolved": "0.8 eV"}}, "failed": {"a barrier's change between two metals on one substrate": "an error of 0.44 eV, against a bar of 0.40 and 0.38 for predicting no change", "work of separation": "an error in a change of 1.04 J/m², against a bar of 0.45 and 0.54 for predicting no change"}}, "known_limit": "Against measurements of liquid metals on crystals with a gap, this method's works of separation did worse than predicting no change. They are those of ideal, clean faces, and can be many times the measured ones, above all on diamond, SiC and nitrides. Our DFT code often warns that a k-mesh, which is shifted off Γ, lacks the crystal's symmetry. For 107 bulk crystals with that warning, the HSE06 gaps were within 0.1 eV of VASP's. Its effect on the slabs is untested.", "warnings": ["Nothing tests how far the two crystals would react in time, or whether this interface could be grown. Other faces, endings or oxygen contents can give very different values."], "substrate": {"formula": "BP", "space_group": "F-43m", "lattice_lengths_A": [4.527, 4.527, 4.527], "face": "(110)", "cells_in_the_ending": 1, "outer_planes_before_relaxing": "BP, BP at 1.6 Å", "on_the_relaxed_bare_face": "each element's outermost atom lies at a depth of 0.0 Å for P and 0.5 Å for B", "hse06_gap_eV": 1.95, "r2scan_rvv10_gap_without_spin_orbit_coupling_eV": 1.38, "spin_orbit_coupling_included": false, "bare_ionisation_energy_eV": 6.09, "bare_electron_affinity_eV": 4.14}, "film": {"formula": "V2C", "space_group": "Pbcn", "lattice_lengths_A": [4.504, 5.737, 4.997], "face": "(010)", "cells_in_the_ending": 1, "outer_planes_before_relaxing": "V₂C, V₂C at 1.5 Å, V₂C at 2.9 Å", "on_the_relaxed_bare_face": "each element's outermost atom lies at a depth of 0.0 Å for C and 0.2 Å for V", "note": "The lattice lengths are the unstrained crystal's, and the bare levels the strained film's.", "bare_work_function_eV": 3.78}, "fit": "2 cells of V₂C(010) on 3 of BP(110), with [100] along [001], in 43.5 Å² and 144 atoms; the film is strained by +0.5% and −3.9% in the plane and +1.4% along its normal", "values": {"electron_barrier_eV": 1.52, "hole_barrier_eV": 0.43, "work_of_separation_J_per_m2": 3.52, "shortest_distance_across_A": 1.63, "interface_dipole_eV": -1.88}, "standard_errors": {}, "definitions": {"electron_barrier_eV": "The substrate's conduction edge less the Fermi level.", "hole_barrier_eV": "The Fermi level less the substrate's valence edge.", "work_of_separation_J_per_m2": "The energy to part the interface into two relaxed slabs, with the film still strained.", "shortest_distance_across_A": "The shortest distance between an atom of the substrate and one of the film.", "interface_dipole_eV": "How far joining raises the film's levels against the substrate's, from where a common vacuum level puts them."}, "search": ["the learned potential PET-MAD, with D3's dispersion, relaxed 32 placings of 2 pairs of endings, and has a work of separation of 3.72 J/m² for this one", "BP ends, before relaxing and in one cell of its face, in BP, BP at 1.6 Å", "V₂C ends, before relaxing and in one cell of its face, in V₂C, V₂C at 1.5 Å, V₂C at 2.9 Å"], "other_endings": ["in the same DFT with V₂C ending in V₂C, V₂C at 1.4 Å, V₂C at 2.9 Å, which ranks 0.14 J/m² behind: electron barrier 1.50 eV, hole barrier 0.45 eV, dipole −1.87 eV and work of separation 3.42 J/m², with a bare work function of 3.76 eV for V₂C and C–B nearest across (its joined cell's furthest atom, of P, moved 0.20 Å)"], "bonding": "shortest distance across 1.63 Å (C–B, the film's atom first); contacts within 1.17 times their covalent radii and 0.7 Å of both atoms' shortest: C–B 2.3 per nm² at 1.63 Å, V–B 6.9 per nm² at 2.06–2.44 Å, V–P 13.8 per nm² at 2.21–2.80 Å", "structure": {"cell_A": [[0.0, 4.527, 0.0], [-9.603, 0.0, 0.0], [0.0, 0.0, 50.4]], "symbols": "B P B P B P B P B P B P B P B P B P B P B P B P B P B P B P B P B P B P B P B P B P B P B P B P B P B P B P B P B P B P B P B P B P B P B P B P B P B P B P B P B P B P V V C C V V V V C C V V V V C C V V V V C C V V V V C C V V V V C C V V V V C C V V V V C C V V V V C C V V V V C C V V", "substrate_atoms": 84, "positions_from_the_learned_potential_A": [[-4.8, 2.03, 7.74], [-6.4, 1.09, 7.27], [-6.4, 0.0, 8.99], [-4.8, 3.43, 9.01], [-4.8, 2.26, 10.62], [-6.4, 1.13, 10.61], [-6.4, 0.0, 12.21], [-4.8, 3.4, 12.21], [-4.8, 2.26, 13.81], [-6.4, 1.13, 13.81], [-6.4, 0.0, 15.41], [-4.8, 3.4, 15.41], [-4.8, 2.26, 17.02], [-6.4, 1.13, 17.02], [-6.4, 0.0, 18.62], [-4.8, 3.4, 18.62], [-4.8, 2.26, 20.22], [-6.4, 1.13, 20.22], [-6.4, 0.0, 21.82], [-4.8, 3.4, 21.82], [-4.8, 2.26, 23.42], [-6.4, 1.13, 23.43], [-6.4, 4.52, 25.04], [-4.8, 3.39, 25.02], [-4.81, 2.25, 26.61], [-6.4, 1.1, 26.68], [-6.37, 0.01, 28.4], [-4.78, 3.33, 28.26], [-1.6, 2.03, 7.74], [-3.2, 1.09, 7.27], [-3.2, 0.0, 8.99], [-1.6, 3.43, 9.01], [-1.6, 2.26, 10.62], [-3.2, 1.13, 10.61], [-3.2, 0.0, 12.21], [-1.6, 3.4, 12.21], [-1.6, 2.26, 13.81], [-3.2, 1.13, 13.81], [-3.2, 0.0, 15.41], [-1.6, 3.4, 15.41], [-1.6, 2.26, 17.02], [-3.2, 1.13, 17.02], [-3.2, 0.0, 18.62], [-1.6, 3.4, 18.62], [-1.6, 2.26, 20.22], [-3.2, 1.13, 20.22], [-3.2, 0.0, 21.82], [-1.6, 3.4, 21.82], [-1.6, 2.26, 23.41], [-3.2, 1.13, 23.41], [-3.2, 0.0, 25.0], [-1.61, 3.4, 25.01], [-1.6, 2.28, 26.61], [-3.2, 1.16, 26.59], [-3.25, 0.0, 28.09], [-1.54, 3.44, 28.22], [-8.0, 2.03, 7.74], [-9.6, 1.09, 7.27], [-9.6, 0.0, 8.99], [-8.0, 3.43, 9.01], [-8.0, 2.26, 10.62], [-9.6, 1.13, 10.61], [0.0, 0.0, 12.21], [-8.0, 3.4, 12.21], [-8.0, 2.26, 13.81], [0.0, 1.13, 13.81], [0.0, 0.0, 15.41], [-8.0, 3.4, 15.41], [-8.0, 2.26, 17.02], [0.0, 1.13, 17.02], [0.0, 0.0, 18.62], [-8.0, 3.4, 18.62], [-8.0, 2.26, 20.22], [0.0, 1.13, 20.22], [0.0, 0.0, 21.82], [-8.0, 3.4, 21.82], [-8.0, 2.26, 23.41], [-0.0, 1.13, 23.41], [-0.0, 4.52, 25.0], [-8.0, 3.4, 24.99], [-7.99, 2.22, 26.55], [-0.0, 1.14, 26.6], [-9.56, 0.07, 28.19], [-8.1, 3.31, 28.13], [-7.17, 1.93, 42.95], [-5.56, 3.84, 42.94], [-3.95, 2.91, 43.13], [-6.36, 0.64, 41.67], [-4.77, 1.81, 41.6], [-3.15, 4.01, 41.59], [-5.52, 4.02, 40.21], [-7.19, 1.8, 40.22], [-3.96, 0.65, 40.15], [-6.36, 2.91, 38.73], [-3.12, 4.08, 38.68], [-4.79, 1.75, 38.68], [-7.2, 1.75, 37.32], [-5.52, 4.08, 37.32], [-3.96, 2.92, 37.28], [-6.36, 0.65, 35.84], [-4.78, 1.81, 35.78], [-3.14, 4.02, 35.78], [-5.54, 4.01, 34.42], [-7.18, 1.82, 34.41], [-3.97, 0.65, 34.37], [-6.36, 2.92, 32.92], [-3.15, 4.04, 32.91], [-4.82, 1.72, 32.87], [-7.15, 1.81, 31.42], [-5.53, 4.09, 31.49], [-3.98, 2.85, 31.44], [-6.34, 0.71, 29.86], [-4.62, 1.57, 29.99], [-3.05, 4.02, 30.09], [-2.37, 1.93, 42.95], [-0.76, 3.84, 42.94], [-8.75, 2.91, 43.13], [-1.56, 0.64, 41.67], [-9.57, 1.81, 41.6], [-7.95, 4.01, 41.59], [-0.72, 4.02, 40.21], [-2.39, 1.8, 40.22], [-8.76, 0.65, 40.15], [-1.56, 2.91, 38.73], [-7.92, 4.08, 38.68], [-9.59, 1.75, 38.68], [-2.4, 1.75, 37.32], [-0.72, 4.08, 37.32], [-8.76, 2.92, 37.28], [-1.56, 0.65, 35.84], [-9.58, 1.81, 35.78], [-7.94, 4.02, 35.78], [-0.71, 4.02, 34.45], [-2.39, 1.8, 34.45], [-8.75, 0.66, 34.36], [-1.54, 2.9, 33.01], [-7.92, 4.08, 32.87], [-9.55, 1.77, 32.87], [-2.37, 1.75, 31.64], [-0.76, 4.08, 31.62], [-8.77, 2.95, 31.38], [-1.58, 0.71, 30.23], [-0.05, 1.77, 29.94], [-8.06, 4.33, 30.09]], "relaxed_positions_A": [[-4.8, 2.03, 7.74], [-6.4, 1.09, 7.27], [-6.4, 0.0, 8.99], [-4.8, 3.43, 9.01], [-4.8, 2.26, 10.62], [-6.4, 1.13, 10.61], [-6.4, 0.0, 12.21], [-4.8, 3.4, 12.21], [-4.8, 2.26, 13.81], [-6.4, 1.13, 13.81], [-6.4, 0.0, 15.41], [-4.8, 3.4, 15.41], [-4.8, 2.26, 17.02], [-6.4, 1.13, 17.02], [-6.4, 0.0, 18.62], [-4.8, 3.4, 18.62], [-4.8, 2.26, 20.22], [-6.4, 1.13, 20.22], [-6.4, 0.0, 21.82], [-4.8, 3.4, 21.82], [-4.8, 2.26, 23.42], [-6.4, 1.13, 23.43], [-6.4, 4.52, 25.05], [-4.81, 3.39, 25.03], [-4.81, 2.23, 26.62], [-6.41, 1.09, 26.69], [-6.37, -0.02, 28.42], [-4.79, 3.31, 28.28], [-1.6, 2.03, 7.74], [-3.2, 1.09, 7.27], [-3.2, 0.0, 8.99], [-1.6, 3.43, 9.01], [-1.6, 2.26, 10.62], [-3.2, 1.13, 10.61], [-3.2, 0.0, 12.21], [-1.6, 3.4, 12.21], [-1.6, 2.26, 13.81], [-3.2, 1.13, 13.81], [-3.2, 0.0, 15.41], [-1.6, 3.4, 15.41], [-1.6, 2.26, 17.02], [-3.2, 1.13, 17.02], [-3.2, 0.0, 18.62], [-1.6, 3.4, 18.62], [-1.6, 2.26, 20.22], [-3.2, 1.13, 20.22], [-3.2, 0.0, 21.82], [-1.6, 3.4, 21.82], [-1.6, 2.26, 23.42], [-3.2, 1.13, 23.42], [-3.2, -0.0, 25.01], [-1.61, 3.4, 25.02], [-1.6, 2.29, 26.63], [-3.19, 1.14, 26.61], [-3.26, 0.01, 28.13], [-1.51, 3.42, 28.26], [-8.0, 2.03, 7.74], [-9.6, 1.09, 7.27], [-9.6, 0.0, 8.99], [-8.0, 3.43, 9.01], [-8.0, 2.26, 10.62], [-9.6, 1.13, 10.61], [0.0, 0.0, 12.21], [-8.0, 3.4, 12.21], [-8.0, 2.26, 13.81], [0.0, 1.13, 13.81], [0.0, 0.0, 15.41], [-8.0, 3.4, 15.41], [-8.0, 2.26, 17.02], [0.0, 1.13, 17.02], [0.0, 0.0, 18.62], [-8.0, 3.4, 18.62], [-8.0, 2.26, 20.22], [0.0, 1.13, 20.22], [0.0, 0.0, 21.82], [-8.0, 3.4, 21.82], [-8.0, 2.26, 23.41], [-0.0, 1.13, 23.42], [-0.0, 4.53, 25.01], [-8.0, 3.4, 25.0], [-8.0, 2.23, 26.56], [-0.0, 1.15, 26.61], [-9.58, 0.12, 28.23], [-8.13, 3.28, 28.17], [-7.16, 1.95, 43.0], [-5.56, 3.85, 42.99], [-3.94, 2.92, 43.18], [-6.35, 0.65, 41.72], [-4.76, 1.82, 41.65], [-3.14, 4.02, 41.64], [-5.52, 4.04, 40.26], [-7.18, 1.82, 40.27], [-3.95, 0.66, 40.2], [-6.35, 2.92, 38.79], [-3.11, 4.09, 38.73], [-4.78, 1.76, 38.73], [-7.19, 1.76, 37.37], [-5.51, 4.09, 37.37], [-3.95, 2.93, 37.33], [-6.35, 0.66, 35.89], [-4.77, 1.82, 35.83], [-3.13, 4.03, 35.83], [-5.54, 4.0, 34.47], [-7.16, 1.85, 34.47], [-3.96, 0.65, 34.41], [-6.36, 2.93, 32.94], [-3.17, 4.04, 32.93], [-4.82, 1.71, 32.89], [-7.15, 1.8, 31.46], [-5.53, 4.08, 31.52], [-3.97, 2.84, 31.46], [-6.34, 0.72, 29.87], [-4.58, 1.53, 30.04], [-3.05, 4.03, 30.12], [-2.36, 1.95, 43.0], [-0.76, 3.85, 42.99], [-8.74, 2.92, 43.18], [-1.55, 0.65, 41.72], [-9.56, 1.82, 41.65], [-7.94, 4.02, 41.64], [-0.72, 4.04, 40.26], [-2.38, 1.82, 40.27], [-8.75, 0.66, 40.2], [-1.55, 2.92, 38.79], [-7.91, 4.09, 38.73], [-9.59, 1.76, 38.73], [-2.39, 1.76, 37.37], [-0.71, 4.09, 37.37], [-8.75, 2.93, 37.33], [-1.55, 0.66, 35.89], [-9.57, 1.82, 35.83], [-7.93, 4.03, 35.83], [-0.71, 4.02, 34.49], [-2.38, 1.82, 34.49], [-8.74, 0.67, 34.4], [-1.54, 2.93, 33.04], [-7.91, 4.13, 32.89], [-9.52, 1.79, 32.9], [-2.35, 1.74, 31.67], [-0.75, 4.13, 31.66], [-8.77, 2.98, 31.41], [-1.57, 0.7, 30.19], [-0.05, 1.8, 30.0], [-8.07, 4.36, 30.09]], "largest_force_eV_per_A": 0.054}, "run_times": ["structure search with the learned potential PET-MAD and D3 (144 atoms): 345 s on 16 vCPUs (AMD EPYC).", "r²SCAN+rVV10 potentials and edges of a bulk crystal in our DFT code (2 atoms): 6 s on 16 vCPUs (Intel Xeon).", "HSE06 band edges of a bulk crystal in our DFT code (2 atoms): 7 s on 16 vCPUs (Intel Xeon).", "r²SCAN+rVV10 relaxation of a slab in our DFT code, 5 runs (60 to 144 atoms): 61 to 399 s each on 16 vCPUs (AMD EPYC).", "r²SCAN+rVV10 single point of a slab in our DFT code, 5 runs (60 to 144 atoms): 55 to 316 s each on 16 vCPUs (AMD EPYC, Intel Xeon)."]}